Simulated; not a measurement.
{"material": "amorphous Si₈₀Y₂₀ oxide", "family": "silicate, aluminate and oxynitride glasses", "design": {"Al": 0, "Mg": 0, "Sr": 0, "La": 0, "Y": 20, "Sc": 0, "Ta": 0, "Ti": 0, "nitrogen": 0}, "nominal_atomic_percent": {"Si": 27.59, "Y": 6.9, "O": 65.52}, "method": "One small cell of this glass, which a learned potential quenched from the melt. r²SCAN in the DFT code relaxed the atoms without spin, in a cell whose volume the potential had set, and HSE06 was run on the result. A gap lies between a cell's highest filled and lowest empty levels at Γ, so tail and defect states count. The formation energy is from the elements' crystals and O₂ and N₂ molecules, with no correction. The quench is many orders of magnitude faster than any real melt's, and the glass has no hydrogen or pores, so a deposited film may be denser or lighter. This composition may crystallise or unmix when it is really melted.", "check_against_measurements": "None of these values has been checked against measurements.", "atoms_in_the_cell": {"O": 53, "Si": 22, "Y": 6}, "shows_crystalline_order": false, "formation_energy_ev_per_atom": -3.055, "r2scan_gap_ev": 4.769, "hse06_gap_ev": 5.866, "relaxation": {"converged": true, "steps": 10, "energy_change_ev": -0.121, "largest_force_left_ev_per_angstrom": 0.031}, "structure_from_the_learned_potential": {"cubic_cell_side_angstrom": 10.605, "positions_angstrom": {"O": [[6.794, 4.408, 8.664], [7.116, 7.836, 6.093], [2.943, 5.046, 5.062], [9.3, 4.168, 9.698], [0.431, 9.574, 3.675], [5.419, 10.15, 0.959], [5.802, 3.82, 0.41], [0.758, 0.672, 5.574], [3.384, 9.061, 2.583], [1.375, 6.989, 3.579], [0.059, 3.287, 5.944], [8.931, 1.486, 5.244], [4.293, 5.38, 2.696], [4.272, 3.885, 8.7], [9.384, 1.512, 10.316], [2.867, 10.289, 8.348], [2.577, 5.494, 10.477], [8.345, 9.695, 9.743], [6.84, 4.953, 2.552], [0.229, 2.235, 3.502], [7.254, 10.416, 6.324], [0.308, 3.244, 0.975], [4.4, 8.114, 5.76], [9.046, 0.929, 7.847], [3.033, 6.951, 8.279], [1.618, 8.878, 5.916], [6.262, 2.349, 2.618], [2.687, 10.431, 0.337], [8.291, 3.212, 1.314], [5.059, 6.15, 9.805], [7.028, 2.446, 6.736], [9.721, 7.322, 3.012], [4.5, 1.024, 7.012], [7.992, 6.587, 9.364], [3.415, 7.992, 0.094], [3.942, 1.647, 1.775], [1.088, 8.535, 1.361], [9.008, 4.994, 7.324], [0.339, 10.273, 9.322], [1.78, 1.875, 9.443], [4.767, 0.467, 4.011], [10.467, 5.907, 5.391], [9.496, 9.138, 5.778], [7.475, 9.35, 3.933], [4.565, 1.208, 9.727], [10.351, 4.746, 3.031], [5.863, 6.997, 3.996], [2.196, 3.848, 2.742], [5.992, 7.328, 1.531], [5.485, 5.656, 6.272], [1.099, 5.065, 7.503], [4.271, 3.065, 4.126], [5.41, 9.517, 8.622]], "Si": [[4.818, 1.838, 3.161], [10.419, 4.764, 6.586], [9.362, 0.233, 9.3], [9.453, 3.015, 0.235], [0.346, 9.685, 5.31], [8.287, 5.135, 8.789], [1.805, 0.297, 9.433], [6.788, 3.579, 1.696], [4.276, 0.594, 0.588], [8.02, 1.215, 6.597], [5.742, 6.146, 2.602], [5.456, 4.565, 9.601], [10.558, 6.127, 3.791], [3.393, 4.425, 3.67], [5.717, 7.104, 5.646], [0.649, 3.485, 2.557], [4.493, 0.194, 8.417], [2.672, 8.893, 1.177], [3.445, 6.645, 9.785], [0.503, 8.218, 2.826], [7.86, 9.171, 5.468], [10.445, 1.952, 5.052]], "Y": [[5.639, 9.141, 2.885], [5.262, 3.514, 6.678], [6.702, 8.307, 9.925], [2.445, 6.757, 6.28], [1.989, 3.951, 9.21], [3.53, 10.151, 5.697]]}}, "structure_relaxed_by_dft": {"cubic_cell_side_angstrom": 10.605, "positions_angstrom": {"O": [[6.77, 4.377, 8.676], [7.142, 7.812, 6.093], [2.916, 5.09, 5.029], [9.278, 4.144, 9.694], [0.443, 9.599, 3.67], [5.44, 10.137, 0.949], [5.773, 3.831, 0.432], [0.77, 0.706, 5.565], [3.403, 9.024, 2.551], [1.35, 7.015, 3.638], [10.595, 3.312, 5.902], [8.932, 1.419, 5.216], [4.298, 5.388, 2.685], [4.282, 3.882, 8.695], [9.383, 1.497, 10.312], [2.888, 10.316, 8.344], [2.588, 5.446, 10.489], [8.357, 9.699, 9.725], [6.84, 4.964, 2.55], [0.227, 2.253, 3.493], [7.286, 10.377, 6.383], [0.249, 3.254, 0.993], [4.43, 8.114, 5.76], [9.132, 0.906, 7.829], [3.05, 6.82, 8.255], [1.652, 8.931, 5.912], [6.23, 2.358, 2.652], [2.695, 10.423, 0.335], [8.243, 3.183, 1.307], [5.06, 6.15, 9.82], [7.121, 2.418, 6.768], [9.714, 7.351, 2.998], [4.562, 1.058, 7.054], [7.98, 6.562, 9.365], [3.367, 7.979, 0.046], [3.935, 1.619, 1.791], [1.083, 8.507, 1.358], [8.952, 4.974, 7.316], [0.364, 10.254, 9.335], [1.769, 1.9, 9.43], [4.755, 0.476, 4.045], [10.384, 5.949, 5.392], [9.531, 9.149, 5.772], [7.482, 9.364, 3.961], [4.561, 1.215, 9.757], [10.337, 4.772, 3.053], [5.858, 7.013, 3.981], [2.171, 3.891, 2.706], [5.998, 7.339, 1.52], [5.52, 5.633, 6.24], [1.052, 5.08, 7.459], [4.213, 3.072, 4.114], [5.41, 9.52, 8.63]], "Si": [[4.784, 1.84, 3.181], [10.358, 4.78, 6.559], [9.392, 0.218, 9.297], [9.417, 2.998, 0.232], [0.368, 9.715, 5.303], [8.267, 5.115, 8.793], [1.818, 0.325, 9.424], [6.755, 3.579, 1.718], [4.286, 0.575, 0.607], [8.076, 1.165, 6.607], [5.743, 6.159, 2.593], [5.443, 4.568, 9.622], [10.527, 6.161, 3.797], [3.371, 4.456, 3.648], [5.746, 7.09, 5.634], [0.621, 3.514, 2.552], [4.519, 0.214, 8.451], [2.662, 8.877, 1.166], [3.44, 6.61, 9.787], [0.506, 8.233, 2.837], [7.882, 9.157, 5.481], [10.425, 1.958, 5.035]], "Y": [[5.658, 9.141, 2.884], [5.381, 3.505, 6.736], [6.73, 8.307, 9.928], [2.389, 6.775, 6.268], [2.025, 3.99, 9.128], [3.593, 10.151, 5.749]]}}, "run_times": ["a learned potential's quench at 7 K/ps in LAMMPS, 4 melts to a run, 4 runs (400 to 403 atoms): 2,916 to 3,119 s each on 4 vCPUs (Intel Xeon).", "a learned potential's quench of 6 small cells in LAMMPS (81 atoms): 240 s on 4 vCPUs (AMD EPYC).", "r²SCAN relaxation, 6 runs (79 to 81 atoms): 43 to 72 s each on 16 vCPUs (AMD EPYC, Intel Xeon).", "r²SCAN single point, 6 runs (79 to 81 atoms): 6 to 17 s each on 16 vCPUs (AMD EPYC, Intel Xeon).", "HSE06 single point, 6 runs (79 to 81 atoms): 13 to 29 s each on 16 vCPUs (AMD EPYC, Intel Xeon)."]}